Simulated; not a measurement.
{"property": "cleavage", "host": "SiO2", "host_structure": "α-cristobalite", "plane": "(1 0 0)", "series": ["The cleavage of α-cristobalite SiO2", "The cleavage of α-cristobalite crystals on (1 0 0)"], "definition": "The work of separation is the energy to part the crystal at a cut, per unit area, and so is the sum of the two new faces' energies. The rigid one moves the two sides apart with no atom relaxed, and the traction is its slope with the opening. The rigid values are those of the cut that is given, which of those that were tried is the weakest rigidly, without spin. The relaxed ones are those of the slab's own cut, which relaxes lower, and to which any reconstruction, or start that names no cut, belongs. The lowest work also counts any wider cell that was searched. Griffith's toughness is the stress intensity at which a sharp mode-I crack on this plane releases the lowest work, by anisotropic elasticity in plane strain. It is given as a range over the directions of the crack's front. It leaves out lattice trapping and plastic flow, so a ductile metal's real toughness is far higher. The z axis is the plane's normal, so a slab's upper face is (1 0 0).", "method": "r²SCAN in VASP 6.6.1 (a patched build), on 48 atoms that are 19.9 Å thick, in a cell of 4.97 × 6.90 Å, with about 12.5 Å of vacuum once they're apart. The learned potential PET-MAD ranked 21 cuts of the plane's own cell, and searched the lowest for other forms, in 136 relaxations from shakes and bursts of heat. It searched 3 doubled cells likewise, for reconstructions and stepped cuts, in 3434 more. r²SCAN then relaxed the starts that are listed, and every value and structure here is DFT's. No atom was added or removed, and a reconstruction of a longer period would be missed. Forms in which N or O pairs as in a molecule were left out, where there was any other. Proposed forms in which a layer peels off were left out, since in a metastable crystal they begin another phase. So were clean faces on which the search's heat or hard shakes had put an atom on another element's site, or sunk one metal below another, which takes diffusion. The slab's middle, with 14 of its atoms, was held as in the crystal. The rest was relaxed on 8 k-points, and the energy is on 16 k-points, with Gaussian smearing of 0.07 eV and, where its faces differ, a dipole correction. A relaxation had that only if the slab has a gap and its two vacuum levels differ by over 1 eV. The closed cell has the same points in the plane, and its cut was opened by lengthening its third vector. All values are from plane waves to 600 eV and the PAW datasets Si and O_GW_new. Stresses were corrected for the basis's Pulay stress. Moments, parallel on each face, were tried on the atoms that lose bonds, in the rigid cut and in any low slab with a gap under 0.6 eV. A magnetic state is given if it's over 4 meV lower, so where moments are just setting in, a traction can be too high by a few per cent of the peak. PBEsol and r²SCAN+rVV10 repeated the key energies, and the traction at r²SCAN's peak, as single points on its structures, strained to their own lattices, but for r²SCAN+rVV10, which is on r²SCAN's. HSE06 repeated the relaxed work on the unstrained structures and 8 k-points, with r²SCAN's change to the finer mesh added. The other functionals had the starting moments of r²SCAN's magnetic states, and tried no others. Bader's charges are from critic2. Neighbours are listed out to 1.97 Å, or to 1.22 times the nearest one's distance if that is more, and gaps are those on the k-mesh. There is no spin–orbit coupling, zero-point motion or temperature.", "known_errors": "On the cases calculated so far, the main method missed its check against published measurements, most of them taken from abstracts or at second hand: Griffith's toughness was off by 31% (0.18 MPa√m) at the median of 37 measured planes of brittle crystals, and too low in 25, and the order was right in 92% of the pairs whose measurements differ by over 30%. The plane of lowest toughness was one that is seen to cleave most readily in 36 of 47 crystals. In a sample of planes, a finer k-mesh or a thicker slab moved the work by under 1%, but by 3% where a face reconstructs deeply. Single points in a second code, our DFT code, on the same structures gave most works within 2%, and all within about 4%. With dispersion a slab still attracts its images: twice the vacuum raised such functionals' works by up to 0.013 J/m², which is 3% of a layered crystal's. A harder search of the wider cells was then added wherever a wider form competes, except in metallic elements, but such a plane may have a still lower one. The traction is that of the cut of the lowest rigid work, and on the learned potential another cut's peak is over 10% lower in 4% of planes.", "doubts": ["Some of these results are doubtful; see the notes after them."], "rigid_work_of_separation_J_per_m2": {"r2SCAN": 6.24, "PBEsol": 6.05, "r2SCAN+rVV10": 6.05}, "relaxed_work_of_separation_J_per_m2": {"r2SCAN": 3.19, "PBEsol": 3.01, "r2SCAN+rVV10": 3.31, "HSE06": 3.2}, "relaxed_work_of_separation_in_a_wider_cell_J_per_m2": {"r2SCAN": 2.7, "PBEsol": 2.47, "r2SCAN+rVV10": 2.83, "HSE06": 2.67}, "agreement_on_the_lowest_work": "The methods span 0.36 J/m², or 13% of their mean size.", "peak_traction_GPa": {"r2SCAN": 46.7, "PBEsol": 42.6, "r2SCAN+rVV10": 47.1}, "agreement_on_the_traction": "The methods span 4.5 GPa, or 10% of their mean size.", "opening_at_the_peak_r2SCAN_ang": 0.6, "Griffith_toughness_r2SCAN_MPa_sqrt_m": [0.403, 0.431], "stiffness_along_the_normal_r2SCAN_GPa": 60, "cut": {"bonds_broken_in_the_cell": "2 Si–O of 1.61 Å", "outermost_atoms": "1 O on the upper face and 1 Si on the lower", "gap_between_its_atomic_planes_ang": 0.42, "bonds_broken_per_nm2": 5.8, "rigid_work_per_broken_bond_r2SCAN_eV": 6.67}, "perfect_crystal_r2SCAN": {"space_group": "P4_12_12 (92)", "conventional_cell_to_which_the_indices_refer": {"a_ang": 4.97, "c_ang": 6.899}, "gap_eV": 6.36, "atoms": [{"element": "Si", "neighbours_ang": "4 O at 1.613", "bader_charge_e": 3.27}, {"element": "O", "neighbours_ang": "2 Si at 1.613", "bader_charge_e": -1.64}]}, "rigid_opening_r2SCAN": {"columns": ["opening_ang", "energy_J_per_m2", "traction_GPa", "gap_eV", "largest_moment_muB"], "rows": ["0 | 0.0 | 0.0 | 6.36 | –", "0.15 | 0.213 | 25.8 | 6.1 | –", "0.3 | 0.712 | 39.2 | 5.57 | –", "0.45 | 1.353 | 45.3 | 4.84 | –", "0.6 | 2.046 | 46.7 | 3.94 | –", "0.8 | 2.963 | 44.5 | 2.69 | –", "1.05 | 4.004 | 38.4 | 1.39 | –", "1.4 | 5.039 | 21.9 | 0.5 | 0.53", "1.9 | 5.561 | 4.49 | 0.2 | 0.59", "2.6 | 5.734 | 1.34 | 0.12 | 0.69", "3.6 | 5.81 | 0.36 | 0.03 | 0.72", "apart | 6.236 | – | 0.03 | 0.77"]}, "starts_on_the_coarser_mesh_r2SCAN": [{"start": "the rigid cut", "cut": {"bonds_broken_in_the_cell": "4 Si–O of 1.61 Å", "outermost_atoms": "1 O on both faces", "shape": "the sides interlock by 1.38 Å"}, "work_J_per_m2": 4.43, "ended": "with atoms on other sites"}, {"start": "another start's end, with its atoms renumbered", "work_J_per_m2": 4.43}, {"start": "the rigid cut", "cut": {"bonds_broken_in_the_cell": "4 Si–O of 1.61 Å", "outermost_atoms": "1 O on both faces", "shape": "the sides interlock by 0.12 Å"}, "work_J_per_m2": 3.91}, {"start": "the rigid cut", "work_J_per_m2": 4.39}, {"start": "the rigid cut", "cut": {"bonds_broken_in_the_cell": "2 Si–O of 1.61 Å", "outermost_atoms": "1 O on the upper face and 1 Si on the lower", "gap_between_its_atomic_planes_ang": 0.42}, "work_J_per_m2": 6.53}, {"start": "the potential's lowest", "work_J_per_m2": 3.19, "ended": "as the one given"}, {"start": "the potential's lowest", "work_J_per_m2": 3.45}, {"start": "a shake of the best", "work_J_per_m2": 3.19}, {"start": "the potential's lowest", "cells": 2, "cut": "another, which is stepped", "work_J_per_m2": 2.8}, {"start": "the potential's lowest", "cells": 2, "cut": "another, which is stepped", "work_J_per_m2": 3.02, "ended": "before it had converged"}, {"start": "a shake of the best", "cells": 2, "cut": "another, which is stepped", "work_J_per_m2": 2.7, "ended": "as the one given"}], "relaxed_slab_r2SCAN": {"its_own_cut": {"bonds_broken_in_the_cell": "4 Si–O of 1.61 Å", "outermost_atoms": "1 Si on both faces", "shape": "the sides interlock by 0.53 Å"}, "slab_gap_eV": 4.82, "ionisation_energy_of_the_highest_filled_level_which_may_be_a_surface_state_eV": 7.57, "outermost_atoms_of_either_face": [{"element": "O", "depth_ang": 0.0, "moved_outwards_ang": -0.3, "moved_sideways_ang": 0.36, "neighbours_ang": "1 Si at 1.677, 1 Si at 1.697", "bader_charge_e": -1.6}, {"element": "O", "depth_ang": 0.48, "moved_outwards_ang": 0.33, "moved_sideways_ang": 1.26, "neighbours_ang": "1 Si at 1.657, 1 Si at 1.680", "bader_charge_e": -1.61}, {"element": "O", "depth_ang": 0.72, "moved_outwards_ang": -1.78, "moved_sideways_ang": 0.7, "neighbours_ang": "2 Si at 1.656", "bader_charge_e": -1.63}, {"element": "Si", "depth_ang": 0.77, "moved_outwards_ang": 0.46, "moved_sideways_ang": 0.83, "neighbours_ang": "1 O at 1.680, 2 O at 1.700, 1 O at 1.716", "bader_charge_e": 3.22}, {"element": "Si", "depth_ang": 0.96, "moved_outwards_ang": -2.22, "moved_sideways_ang": 1.24, "neighbours_ang": "1 O at 1.628, 2 O at 1.656, 1 O at 1.677", "bader_charge_e": 3.25}], "structure": {"cell_ang": [[4.97, 0.0, 0.0], [0.0, 6.899, 0.0], [0.0, 0.0, 32.9]], "atoms_ang": ["Si -5.129 -2.231 8.473", "O -0.313 -0.604 8.230", "O -3.071 -0.544 11.421", "Si -1.536 -0.074 11.672", "O -4.020 -3.040 7.509", "O -1.752 -5.251 7.985", "Si -2.894 -4.053 8.274", "O -1.675 -2.889 8.600", "O -4.089 -5.113 8.864", "Si -0.529 -5.974 8.837", "O -4.273 -2.382 9.851", "O -1.030 -6.086 10.405", "Si -4.101 -1.795 11.332", "O -0.604 -1.380 11.821", "O -3.039 -0.465 16.517", "Si -1.508 0.000 16.722", "O -3.580 -3.037 12.190", "O -1.400 -6.264 13.121", "Si -3.447 -3.462 13.725", "O -1.931 -3.914 13.910", "O -4.416 -4.709 14.032", "Si -0.977 -5.174 14.236", "O -3.789 -2.190 14.660", "O -1.181 -5.639 15.767", "Si -3.993 -1.725 16.190", "O -0.554 -1.260 16.395", "O -3.089 -0.345 21.090", "Si -1.616 0.070 21.580", "O -3.667 -2.984 17.145", "O -1.304 -6.434 18.252", "Si -3.462 -3.449 18.676", "O -1.931 -3.914 18.880", "O -4.416 -4.709 19.002", "Si -0.962 -5.161 19.187", "O -3.886 -2.359 19.791", "O -1.095 -5.586 20.722", "Si -4.021 -1.651 21.240", "O -0.585 -1.181 21.491", "O -2.798 -1.121 24.682", "Si -2.643 0.507 24.439", "O -3.515 -2.537 22.507", "O -1.788 -6.241 23.061", "Si -3.014 -2.649 24.074", "O -1.604 -3.511 24.047", "O -4.160 -5.734 24.312", "Si -0.408 -4.570 24.638", "O -4.237 -3.372 24.927", "O -1.535 -5.583 25.403"]}}, "slab_in_the_wider_cell_r2SCAN": {"cell": "8.50 × 8.50 Å at 108°", "sort": "a stepped cut, which shares the atoms otherwise between the sides", "slab_gap_eV": 3.46, "ionisation_energy_of_the_highest_filled_level_which_may_be_a_surface_state_eV": {"upper_face": 7.38, "lower_face": 5.83}, "outermost_atoms_of_the_upper_face": [{"element": "O", "depth_ang": 0.0, "neighbours_ang": "1 Si at 1.598, 1 Si at 1.686", "bader_charge_e": -1.6}, {"element": "O", "depth_ang": 0.19, "neighbours_ang": "1 Si at 1.516", "bader_charge_e": -1.52}, {"element": "Si", "depth_ang": 0.71, "neighbours_ang": "1 O at 1.516, 1 O at 1.618, 1 O at 1.686, 1 O at 1.832", "bader_charge_e": 3.16}, {"element": "O", "depth_ang": 0.89, "neighbours_ang": "2 Si at 1.612", "bader_charge_e": -1.61}, {"element": "Si", "depth_ang": 1.08, "neighbours_ang": "1 O at 1.598, 1 O at 1.608, 1 O at 1.622, 1 O at 1.883", "bader_charge_e": 3.21}], "outermost_atoms_of_the_lower_face": [{"element": "O", "depth_ang": 0.0, "neighbours_ang": "1 Si at 1.677, 1 Si at 1.696", "bader_charge_e": -1.61}, {"element": "O", "depth_ang": 0.03, "neighbours_ang": "1 Si at 1.678, 1 Si at 1.693", "bader_charge_e": -1.61}, {"element": "O", "depth_ang": 0.5, "neighbours_ang": "1 Si at 1.659, 1 Si at 1.670", "bader_charge_e": -1.61}, {"element": "O", "depth_ang": 0.61, "neighbours_ang": "1 Si at 1.692, 1 Si at 1.732", "bader_charge_e": -1.62}, {"element": "Si", "depth_ang": 0.64, "neighbours_ang": "2 O at 1.677, 2 O at 1.690", "bader_charge_e": 3.22}], "structure": {"cell_ang": [[4.97, -6.899, 0.0], [4.97, 6.899, 0.0], [0.0, 0.0, 33.0]], "atoms_ang": ["Si -3.811 -1.800 10.798", "Si 1.349 -1.761 10.764", "O 0.005 -0.891 10.882", "O 4.938 -0.795 11.134", "O -2.635 -2.695 7.375", "O 2.447 -0.609 10.934", "Si -1.230 -2.011 7.985", "Si 3.720 0.155 11.502", "O -3.640 -2.983 11.877", "O 0.170 -2.680 7.348", "O 0.150 -4.835 8.795", "O 3.740 -7.218 7.955", "Si -3.633 -3.679 8.326", "Si 1.173 -3.669 8.291", "O -2.619 -4.835 8.875", "O 2.465 -4.611 7.850", "O -4.907 -4.623 7.847", "O -1.222 -2.772 9.492", "Si -1.214 -4.424 9.560", "Si 3.747 -5.540 8.381", "O -4.155 -2.595 9.424", "O 1.665 -2.582 9.398", "O -1.146 -5.211 10.959", "O 3.765 -5.605 10.019", "Si -3.993 -1.725 15.864", "Si 0.977 -1.725 15.864", "O -0.554 -1.260 16.068", "O 4.416 -1.260 16.068", "O -2.551 -0.800 10.807", "O 1.931 -0.465 16.190", "Si -1.247 0.079 11.127", "Si 3.462 0.000 16.395", "O -3.667 -2.984 16.818", "O 1.353 -2.925 11.877", "O -1.327 -6.518 13.094", "O 3.705 -6.272 12.672", "Si -3.448 -3.456 13.399", "Si 1.520 -3.443 13.384", "O -1.919 -3.915 13.612", "O 3.043 -3.909 13.629", "O -4.403 -4.718 13.726", "O 0.556 -4.711 13.667", "Si -0.970 -5.177 13.927", "Si 3.998 -5.185 13.868", "O -3.789 -2.190 14.333", "O 1.181 -2.190 14.333", "O -1.181 -5.639 15.441", "O 3.789 -5.639 15.441", "Si -3.872 -1.891 20.869", "Si 1.034 -1.686 20.941", "O -0.394 -0.984 21.127", "O 4.543 -1.418 21.071", "O -3.039 -0.465 16.190", "O 2.157 -0.598 21.366", "Si -1.508 0.000 16.395", "Si 3.690 -0.083 21.370", "O -3.530 -3.271 21.667", "O 1.304 -2.984 16.818", "O -1.304 -6.434 17.926", "O 3.667 -6.434 17.926", "Si -3.462 -3.449 18.349", "Si 1.508 -3.449 18.349", "O -1.931 -3.914 18.553", "O 3.039 -3.914 18.553", "O -4.416 -4.709 18.676", "O 0.554 -4.709 18.676", "Si -0.977 -5.174 18.880", "Si 3.993 -5.174 18.880", "O -3.725 -2.183 19.292", "O 1.214 -2.245 19.426", "O -1.167 -5.728 20.368", "O 3.671 -5.576 20.407", "Si -5.726 -3.185 24.657", "Si 0.337 -1.433 25.829", "O -0.298 -2.707 26.350", "O 3.843 -1.962 25.646", "O -2.947 -0.639 21.260", "O 1.618 -0.600 26.540", "Si -1.532 0.108 21.441", "Si 2.780 -0.769 25.455", "O -5.811 -4.697 25.223", "O 1.017 -2.910 22.011", "O -0.715 -6.372 22.749", "O 3.414 -6.184 22.938", "Si -3.427 -3.928 23.154", "Si 1.507 -3.181 23.517", "O -1.878 -4.097 23.553", "O 3.122 -3.296 23.442", "O -4.121 -5.399 23.359", "O 0.625 -4.450 24.078", "Si -0.814 -5.261 23.920", "Si 4.451 -5.891 24.149", "O -4.238 -2.892 24.108", "O 1.513 -1.743 24.458", "O -1.461 -6.267 25.086", "O 4.458 -7.204 25.039"]}}, "notes_on_the_results": {"doubts": ["The narrow slab's relaxation reaches its held middle, whose bonds changed by up to 1.3% and whose forces reach 1.1 eV/Å. So a thicker slab may give a lower work.", "Atoms over 2 Å below the narrow slab's faces moved by up to 1.3 Å, which in a metastable crystal may begin another phase. Part of the gain would then be the crystal's, and grow with the slab's thickness.", "Even in the plane's own cell, the clean faces are a reconstruction that the search found, and which may need heat to form. Relaxed as they were cut, their work without spin is 0.72 J/m², or 22%, higher.", "The cut's two faces differ, and charge or a field can pass between them through so thin a slab. The work may then depend on its thickness. The rigid cut has no gap, as is usual for a polar cut, whose work may be much lower with a stepped cut in a larger cell than was searched.", "The wider slab's relaxation reaches its held middle, whose bonds changed by up to 2.3% and whose forces reach 1.5 eV/Å. So a thicker slab may give a lower work."]}, "run_times": ["r²SCAN relaxation of the crystal, in VASP (12 atoms): 330 s on 32 vCPUs (Intel Xeon).", "a search of cuts and their faces on the learned potential PET-MAD (48 atoms): 459 s on 16 vCPUs (Intel Xeon).", "r²SCAN relaxation of a slab, in VASP, 27 runs (48 to 96 atoms): 253 to 9,765 s each on 32 vCPUs (AMD EPYC, Intel Xeon).", "r²SCAN relaxation of a slab, from a shake, in VASP, 2 runs (48 to 96 atoms): 4,245 to 6,271 s each on 32 vCPUs (AMD EPYC).", "r²SCAN single point of a slab, in VASP, 12 runs (48 to 96 atoms): 306 to 12,648 s each on 32 vCPUs (AMD EPYC, Intel Xeon).", "r²SCAN single point of the closed cell, in VASP, 2 runs (48 atoms): 145 to 289 s each on 32 vCPUs (AMD EPYC).", "r²SCAN single point of a partly opened cut, in VASP, 10 runs (48 atoms): 290 to 6,457 s each on 32 vCPUs (AMD EPYC, Intel Xeon).", "PBEsol relaxation of the crystal, in VASP (12 atoms): 84 s on 32 vCPUs (Intel Xeon).", "PBEsol single point of the closed cell, in VASP (48 atoms): 140 s on 32 vCPUs (AMD EPYC).", "PBEsol single point of a slab, in VASP, 5 runs (48 to 96 atoms): 311 to 3,430 s each on 32 vCPUs (AMD EPYC, Intel Xeon).", "PBEsol single point of a partly opened cut, in VASP (48 atoms): 241 s on 32 vCPUs (AMD EPYC).", "r²SCAN+rVV10 single point of the closed cell, in VASP (48 atoms): 208 s on 32 vCPUs (AMD EPYC).", "r²SCAN+rVV10 single point of a slab, in VASP, 4 runs (48 to 96 atoms): 637 to 15,430 s each on 32 vCPUs (AMD EPYC, Intel Xeon).", "r²SCAN+rVV10 single point of a partly opened cut, in VASP (48 atoms): 373 s on 32 vCPUs (AMD EPYC).", "HSE06 single point of the closed cell, in VASP (48 atoms): 2,422 s on 32 vCPUs (AMD EPYC).", "HSE06 single point of a slab, in VASP, 3 runs (48 to 96 atoms): 3,939 to 8,318 s each on 32 vCPUs (AMD EPYC, Intel Xeon).", "a search of faces in a wider cell on the learned potential PET-MAD, 7 runs (96 atoms): 2,638 to 13,698 s each on 16 vCPUs (AMD EPYC, Intel Xeon).", "r²SCAN phonons and stiffness of the unstrained crystal, in VASP (24 atoms): 774 s on 32 vCPUs (AMD EPYC)."]}